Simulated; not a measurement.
{"film": "amorphous InGaZnO₄ of low density (5.24 g/cm³)", "defect": "one H in an oxygen vacancy", "series": "Single H atoms in oxygen vacancies in amorphous InGaZnO₄ of low density (5.24 g/cm³), from site to site", "method": "Plane-wave PAW DFT in our DFT code, at the one k-point (¼, ¼, ¼) and at the film's own fixed lattice. r²SCAN found the structures, with the middle of a smooth cutoff at 330 eV in the searches and then at 540 eV. HSE06, DD-PBE0 and HISS are single points at those structures, at 510 eV. DD-PBE0 has 1/ε∞ = 0.307 of exact exchange, by the film's calculated ε∞, and HISS is a double range-separated hybrid. An even number of electrons was relaxed without spin, and then tested for a lower magnetic state in r²SCAN, but in the hybrids only at saddles with a narrow gap. \"HSE06, relaxed\" is no single point, but has each structure converged again in HSE06. At each charge DFT relaxed starting structures about the site, and for a full shell that stayed there a learned potential proposed more. The lowest form at the site was taken, which needn't be the lowest in the cell. Where hops were searched, it then settled, step by step, into any lower minimum that it reaches with its electrons kept, either over less than 0.2 eV or, if that minimum is no hop away, by a way no higher than its lowest hop. Values are for the settled form unless they say otherwise. Only forms with the H on metal were searched, and a hydroxyl beside trapped electrons may lie lower. Further electrons count as the defect's if a metal within 4.2 Å of the H has a good share of them, so their trap may be a new bond beside it. Some starts at −1 moved metals or an O by 1 to 3 Å to make room for one, and how fast such a form arises is unknown. The learned potential followed up only the first round of those starts, and only where that gave a new or lower form. A hop moves an O or H by over 1.5 Å to another site, or changes what an H is bonded to. It keeps any trapped electrons at every minimum and saddle on its way, and in r²SCAN has a barrier back of at least 0.15 eV. Its barrier is r²SCAN's highest saddle over the start, with no zero-point energy or correction for images. Where it has several, those within 0.1 eV of that one were tested too, and some lower ones, as where its prefactor is large. Its rate adds the waiting time over any of them that lengthens the wait by a quarter or more in some method. An untested one may still be the slowest. A rate is along that one way, and counts no time in any minimum but the start. A hop's end may fall further. A single hop may be undone, so these aren't the activation energies of diffusion. Climbing-image nudged elastic bands (NEBs) ran towards the likeliest neighbouring minima. A saddle was sought at each hump, and any that converged was relaxed down both sides, until saddles, or NEBs with no hump, joined the two ends, or a few rounds had run. The lowest hops found are given, with each sort of end in turn. Rates are from harmonic transition-state theory with quantum modes and no thermal expansion, times Skodje and Truhlar's tunnelling factor for a parabolic barrier. A prefactor is one saddle's rate divided by exp(−barrier/kT), so it includes the zero-point energy, which the barrier leaves out. Every method's rate has r²SCAN's prefactor, in which any other mode within 15 cm⁻¹ of zero counts as 15. The modes are the whole cell's, at the lower cutoff. Structures and charges are r²SCAN's. In, Ga and Zn count as bonded to O within 2.65, 2.35 and 2.5 Å, and to H within 2.45, 2.2 and 2.25. A bond to O is broken or made if it passes that by 0.15 Å on both sides. Coordinates are in Å from the O, the vacant site, the H or the middle of two H.", "film's_making": "The film is modelled by 8 cubic, periodic and stoichiometric cells of 168 atoms, with no surface and no hydrogen of their own. A learned potential cooled each from a melt, at 10 K/ps from 1,900 to 700 K, in a swollen box that it then released, which left it less dense, with wider voids. r²SCAN relaxed the cells to zero pressure, though a cube keeps a shear stress of about 1 GPa, and aged them: it put a vacancy (neutral, and +2) or a proton at each O, or a hydride beside each metal atom, relaxed, undid that and relaxed again, and kept any form that was over 0.04 eV lower with no O–O or metal–metal bond. A wider search can still find lower ones. A sputtered or ALD film isn't made so, and its structure may differ.", "known_errors": "At 34 sites r²SCAN's search was repeated with twice the effort and another seed. Of their 50 lowest barriers, 37 stayed within 0.05 eV. The rest moved by a median of 24%, and three several-fold, mostly as the defect began in another form. At the full cutoff and with opposite finite differences, 12 hops' r²SCAN prefactors moved by 0.08 of a decade (root mean square; 20%), but the harmonic approximation itself wasn't tested. Converged again in cells eight times as large, in r²SCAN at the lower cutoff, 61 barriers moved by 0.10 eV (root mean square; 12% of their mean), and most where the defect rearranges the film widely. Nine more had saddles whose filled level lay over r²SCAN's conduction edge or within 0.3 eV of it, and at least four of those ionised. Even with their electrons kept at the defect, the nine fell by 25% on average (17% in HSE06 at those structures), and two by over 75%. At the same structures, 31 r²SCAN barriers differed in VASP by 0.05 eV (root mean square; 6%). Against the RPA at the same structures, 36 barriers of defects with H were on average 12% lower in r²SCAN, and 7 to 8% in HSE06 and DD-PBE0, while HISS's scattered by 12%. For 24 of bare vacancies, the root mean square difference was 5% in HSE06 and DD-PBE0, 10% in r²SCAN and 14% in HISS.", "lab_check": "We found no measured barrier or rate that is known to be this defect's, so these values are unchecked. Models of films' anneals and transistors' drift that were built on like calculations have missed their tests against measurements.", "cell": {"atoms": "In24 Ga24 Zn24 O96", "side_Å": 13.5, "film's_density_g/cm³": 5.24}, "site": "cell 4, site 95 (InGaZn), an O that was chosen at random, apart from its cell's others, but its defect then led to a lower form of the cell, in which it needn't be a typical one", "charges": [{"charge": "+1", "start": {"vacant_O_site_in_the_perfect_film": {"its_metals_(and_how_many_O_each_has)": "Ga at 1.83 Å (4 O), Zn at 1.94 Å (5 O), In at 2.21 Å (5 O)", "Bader_charge_e": -1.3, "electron's_potential_energy_over_the_mean_at_O_eV": 0.04}, "hydrogen_is": "H on metal", "hydrogen": [{"nearest_O_Å": 2.627, "its_metals": "Zn at 1.73 Å (3 O), In at 1.90 Å (4 O)", "Bader_charge_e": -0.43}]}, "search": "79 relaxations at neighbouring places, 27 NEBs and 39 saddles", "ionising": "It can give electrons to the conduction band, as it becomes a hydroxyl. In r²SCAN the lowest such way found has its top 1.52 eV over the start. That is only an upper bound, and has no rate, since the band lies well over its true edge at this k-point.", "hops": [{"hop": "H moves among the metals", "saddles_on_the_way": 4, "at_the_highest": "a rearrangement on the way", "H_moves_Å": [1.56], "film's_change": {"furthest_move": "In by 2.83 Å", "move_over_0.5_Å": "1 In, 2 Zn and 5 O", "bonds_broken": "3 In–O and 2 Zn–O", "bonds_made": "4 In–O, 1 Ga–O and 2 Zn–O"}, "saddle": {"its_unstable_mode_moves_most": "In", "hydrogen": [{"nearest_O_Å": 2.667, "its_metals": "Zn at 1.65 Å (3 O), In at 2.06 Å (3 O)", "Bader_charge_e": -0.42}], "moving_O's_metals": "Zn at 1.96 Å (4 O), In at 2.00 Å (3 O), In at 2.07 Å (5 O)", "atoms_within_3.5_Å_of_the_moving_O_xyz": "O 0.00 0.00 0.00; Zn -0.71 -0.19 -1.82; In 1.57 -1.20 0.29; In -1.68 0.88 0.85; H 1.33 -0.58 2.24; O -2.39 0.75 -1.20; O 1.79 -2.20 -1.50; O -2.99 -0.75 0.94; O 0.36 0.46 -3.23; O -1.49 2.96 0.17; O -1.95 -1.64 -2.15", "imaginary_wavenumber_cm⁻¹": 41}, "end": {"hydrogen_is": "H on metal", "hydrogen": [{"nearest_O_Å": 2.988, "its_metals": "Zn at 1.55 Å (3 O)", "Bader_charge_e": -0.38}]}, "end_over_the_start_eV": {"r²SCAN": 0.18, "HSE06": 0.18, "DD-PBE0": 0.11, "HISS": 0.05}, "barrier_eV": {"r²SCAN": 0.49, "HSE06": 0.54, "DD-PBE0": 0.53, "HISS": 0.56, "HSE06, relaxed": 0.53}, "barrier's_range_across_methods": {"eV": 0.07, "percent_of_their_mean": 13}, "zero-point_change_eV": 0.0, "rates": {"100 °C": {"prefactor_THz": 4.6, "log10_of_the_rate_per_second": {"r²SCAN": 6.0, "HSE06": 5.3, "DD-PBE0": 5.5, "HISS": 5.1, "HSE06, relaxed": 5.5}, "range_in_decades": 0.9, "H's_rate_over_D's": 1.0}, "250 °C": {"prefactor_THz": 5.1, "log10_of_the_rate_per_second": {"r²SCAN": 7.9, "HSE06": 7.5, "DD-PBE0": 7.6, "HISS": 7.3, "HSE06, relaxed": 7.6}, "range_in_decades": 0.7, "H's_rate_over_D's": 1.0}, "400 °C": {"prefactor_THz": 5.4, "log10_of_the_rate_per_second": {"r²SCAN": 9.0, "HSE06": 8.6, "DD-PBE0": 8.8, "HISS": 8.5, "HSE06, relaxed": 8.7}, "range_in_decades": 0.5, "H's_rate_over_D's": 1.0}}, "notes": ["At the end, relaxing in HSE06 led to another structure, with a move of 0.8 Å, so that has no value."]}, {"hop": "H moves among the metals", "saddles_on_the_way": 4, "H_moves_Å": [3.53], "film's_change": {"furthest_move": "Zn by 2.22 Å", "move_over_0.5_Å": "2 Zn, 1 In and 3 O", "bonds_broken": "2 In–O and 1 Zn–O", "bonds_made": "2 In–O, 1 Ga–O and 2 Zn–O"}, "saddle": {"its_unstable_mode_moves_most": "H", "hydrogen": [{"nearest_O_Å": 2.502, "its_metals": "In at 1.83 Å (4 O), Zn at 2.13 Å (4 O)", "Bader_charge_e": -0.4}], "atoms_within_3.5_Å_of_the_moving_H_xyz": "H 0.00 0.00 0.00; In 0.35 -0.36 -1.76; Zn 1.81 0.91 0.67; O 1.71 -0.83 1.63; O 2.37 0.23 -1.29; O -0.93 1.23 -2.23; In 0.19 -0.72 3.01; O 1.66 -2.46 -1.03; Zn 2.92 -1.36 -0.16", "imaginary_wavenumber_cm⁻¹": 225}, "end": {"hydrogen_is": "H on metal", "hydrogen": [{"nearest_O_Å": 2.865, "its_metals": "In at 1.72 Å (3 O)", "Bader_charge_e": -0.31}]}, "end_over_the_start_eV": {"r²SCAN": 0.2, "HSE06": 0.11, "DD-PBE0": 0.04, "HISS": -0.01, "HSE06, relaxed": 0.12}, "barrier_eV": {"r²SCAN": 0.56, "HSE06": 0.53, "DD-PBE0": 0.49, "HISS": 0.51, "HSE06, relaxed": 0.54}, "barrier's_range_across_methods": {"eV": 0.07, "percent_of_their_mean": 13}, "zero-point_change_eV": -0.01, "rates": {"100 °C": {"prefactor_THz": 13.0, "log10_of_the_rate_per_second": {"r²SCAN": 5.6, "HSE06": 5.9, "DD-PBE0": 6.5, "HISS": 6.3, "HSE06, relaxed": 5.8}, "range_in_decades": 0.9, "H's_rate_over_D's": 1.3}, "250 °C": {"prefactor_THz": 13.0, "log10_of_the_rate_per_second": {"r²SCAN": 7.7, "HSE06": 8.0, "DD-PBE0": 8.4, "HISS": 8.2, "HSE06, relaxed": 7.9}, "range_in_decades": 0.6, "H's_rate_over_D's": 1.3}, "400 °C": {"prefactor_THz": 13.0, "log10_of_the_rate_per_second": {"r²SCAN": 8.9, "HSE06": 9.1, "DD-PBE0": 9.4, "HISS": 9.3, "HSE06, relaxed": 9.1}, "range_in_decades": 0.5, "H's_rate_over_D's": 1.2}}}, {"hop": "from H on metal to a hydroxyl", "saddles_on_the_way": 1, "H_moves_Å": [3.1], "film's_change": {"furthest_move": "O by 0.42 Å"}, "saddle": {"its_unstable_mode_moves_most": "H", "hydrogen": [{"nearest_O_Å": 1.488, "its_metals": "Zn at 1.81 Å (3 O), In at 2.00 Å (4 O)", "Bader_charge_e": -0.14}], "atoms_within_3.5_Å_of_the_moving_H_xyz": "H 0.00 0.00 0.00; O -0.44 -1.12 -0.87; Zn 1.60 0.10 0.84; In -1.72 1.01 0.09; Zn -0.81 -0.24 -2.59; O 1.51 -1.44 2.07; O 2.92 -0.92 -0.44; In 0.53 -2.92 -0.98; O -2.39 0.93 -1.98; O -3.35 -0.39 0.07", "imaginary_wavenumber_cm⁻¹": 1223}, "end": {"hydrogen_is": "a hydroxyl", "hydrogen": [{"nearest_O_Å": 0.981, "next_O_Å": 2.02, "between_those_O_Å": 2.88, "nearest_O's_metals": "In at 2.11 Å (4 O), Zn at 2.22 Å (4 O), Zn at 2.26 Å (3 O)", "Bader_charge_e": 0.6}], "trapped_electrons": {"of_the_highest_filled_level": "In with 4 O has 25% (and gains 0.72 e), Zn with 3 O has 22% (and gains 0.42 e)", "closest_of_those_metals": "In–Zn at 2.74 Å, against 4.67 in the perfect film"}}, "end_over_the_start_eV": {"r²SCAN": -0.28, "HSE06": -0.35, "DD-PBE0": -0.32, "HISS": -0.25, "HSE06, relaxed": -0.35}, "barrier_eV": {"r²SCAN": 1.14, "HSE06": 1.23, "DD-PBE0": 1.31, "HISS": 1.45, "HSE06, relaxed": 1.24}, "barrier's_range_across_methods": {"eV": 0.31, "percent_of_their_mean": 24}, "zero-point_change_eV": -0.08, "rates": {"100 °C": {"prefactor_THz": 440.0, "log10_of_the_rate_per_second": {"r²SCAN": -0.7, "HSE06": -2.0, "DD-PBE0": -3.1, "HISS": -4.9, "HSE06, relaxed": -2.0}, "range_in_decades": 4.2, "H's_rate_over_D's": 3.5}, "250 °C": {"prefactor_THz": 160.0, "log10_of_the_rate_per_second": {"r²SCAN": 3.2, "HSE06": 2.3, "DD-PBE0": 1.5, "HISS": 0.2, "HSE06, relaxed": 2.3}, "range_in_decades": 3.0, "H's_rate_over_D's": 2.1}, "400 °C": {"prefactor_THz": 110.0, "log10_of_the_rate_per_second": {"r²SCAN": 5.5, "HSE06": 4.8, "DD-PBE0": 4.2, "HISS": 3.2, "HSE06, relaxed": 4.8}, "range_in_decades": 2.3, "H's_rate_over_D's": 1.8}}}]}], "note_on_the_runs": "A run of rough relaxations has up to four, with the time of all and the steps of the longest.", "run_times": ["rough r²SCAN relaxations of a search, in our DFT code, 64 runs (168 atoms): 346 to 1,034 s each on 8 vCPUs (AMD EPYC, Intel Xeon).", "rough r²SCAN bands, with their saddles and descents, in our DFT code, 78 runs (168 atoms): 102 to 3,321 s each on 8 vCPUs (AMD EPYC, Intel Xeon).", "r²SCAN saddle search and single point, in our DFT code, 4 runs (168 atoms): 346 to 376 s each on 8 vCPUs (AMD EPYC).", "single points in HSE06, DD-PBE0, HISS, with the search for lower states, in our DFT code, 6 runs (168 atoms): 40 to 59 s each on one H200.", "HSE06 saddle search and single point, in our DFT code, 3 runs (168 atoms): 34 to 69 s each on one H200.", "r²SCAN relaxation and single point, in our DFT code, 3 runs (168 atoms): 304 to 406 s each on 8 vCPUs (AMD EPYC).", "HSE06 relaxation and single point, in our DFT code, 3 runs (168 atoms): 28 to 33 s each on one H200.", "the whole cell's rough r²SCAN force constants, by finite differences, in our DFT code, 4 runs (168 atoms): 176 to 252 s each on one H200."]}